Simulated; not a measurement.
{"title": "Ordered monolayers of R–C≡CH (R = 1H,1H,2H,2H-perfluorodecyl) on Si(100)-(2×1), with one H on each dimer atom", "method": "Plane-wave PAW DFT in VASP 6.6.1, at 0 K with no vibrations. rev-vdW-DF2 relaxed the structures, and r²SCAN+rVV10, optB88-vdW and BEEF-vdW are single points on those. The three vdW-DFs use VASP's recommended PAW datasets at 500 eV, and r²SCAN+rVV10 harder ones at 600 eV. The single points have real-space projectors, a dipole correction and on a metal a finer mesh of k-points than the relaxations. Smearing is Gaussian, of 0.15 eV on a metal and otherwise 0.03, and energies are extrapolated to none. At each density, rigid molecules with extended chains were packed from random starts, the learned potential PET-MAD-S with D3 relaxed and varied the best of those, and DFT relaxed the lowest few. The free molecule is the lowest of up to four conformers, with its chain extended.", "known_errors": "This kind of calculation missed our marks against measured monolayers, each of which was compared at its measured density, or else at the one with the lowest energy per molecule. For 33 layers the change of work function was off by 0.5 to 0.6 eV (69 to 87%, by the functional), mostly too negative, which is about as poor as guessing one value. Only 8 of those were measured from a clean face, and there rev-vdW-DF2 was off by 0.4 eV (56%). The tilts of 22 were off by 23° (109%), mostly too large. The thicknesses of 13 were off by 18%, and the densities of 18 by 19%, both mostly too small. The energies are unchecked. A second, harder search of 55 random layers found a packing over 0.1 eV lower for 3 of them, by up to 0.3 eV (16%). It moved their changes of work function, which depend strongly on the packing, by about 0.14 eV (12%) on average, and by up to 1.6 eV. Finer k-points moved 16 layers' energies by at most 0.02 eV (0.3% on average). The layer is a perfect crystal with at most three molecules in its cell, on a flat face. So small a cell can space the heads unevenly, which overstates a layer's crowding. A real layer has disordered chains, domains and pinholes, and may rebuild the face, as thiolates do on Cu, Ag and Au by binding adatoms. The search started from the stated form of the head, with acidic protons free to move, so another form may be lower. No barrier to forming the layer, or to its falling apart, was calculated. The energies leave out the entropy that a gas loses on binding, and any solvent, so they don't by themselves say which density forms. ", "face": {"name": "Si(100)-(2×1), with one H on each dimer atom", "made": "The slab was cut from the bulk crystal, with 7 atomic layers and an H-capped back. The lowest 2 layers and their H are held. It keeps the lattice constants of r²SCAN+rVV10, and was relaxed again in each layer's own cell.", "caveat": "This is the flat monohydride, whereas a wafer that was last cleaned in HF is rougher and richer in H."}, "molecule": {"formula": "C₁₂H₅F₁₇", "smiles": "C#CCCC(F)(F)C(F)(F)C(F)(F)C(F)(F)C(F)(F)C(F)(F)C(F)(F)C(F)(F)F", "R": "1H,1H,2H,2H-perfluorodecyl"}, "equation": "Si–H* + R–C≡CH → Si–CH=CHR*", "notation": "* marks what is on the face, and a negative energy is downhill from the clean face and the gas. A tilt is from the face's normal, and the thickness runs from the clean face's highest atom to each molecule's highest, both other than H, and is averaged over the cell's molecules. The change of work function is that of the vacuum level over the face, against that under the slab. It leaves out band bending.", "layers": [{"molecules_per_nm²": 3.38, "area_per_molecule_Å²": 29.5, "molecules_in_the_cell": 2, "k_points": "2×2", "energy_of_the_equation_per_molecule_eV": {"rev-vdW-DF2": -2.7, "r²SCAN+rVV10": -2.95, "optB88-vdW": -3.21, "BEEF-vdW": -2.74}, "energy_per_area_in_rev-vdW-DF2_eV_per_nm²": -9.1, "change_of_work_function_eV": {"rev-vdW-DF2": 0.81, "r²SCAN+rVV10": 0.8, "optB88-vdW": 0.82, "BEEF-vdW": 0.83}, "tilt_of_each_tail_degrees": [35, 36], "thickness_Å": 14.3, "gauche_bonds_within_the_cell's_tails": 0, "each_molecule's_bonds_to_the_face_Å": ["C–Si 1.87", "C–Si 1.88"], "packings_relaxed_with_the_potential": 80, "DFT's_other_packings_above_it_eV_per_molecule": [0.01, 0.03]}, {"molecules_per_nm²": 2.26, "area_per_molecule_Å²": 44.3, "molecules_in_the_cell": 2, "k_points": "2×2", "energy_of_the_equation_per_molecule_eV": {"rev-vdW-DF2": -2.71, "r²SCAN+rVV10": -2.89, "optB88-vdW": -3.1, "BEEF-vdW": -2.75}, "energy_per_area_in_rev-vdW-DF2_eV_per_nm²": -6.1, "change_of_work_function_eV": {"rev-vdW-DF2": 0.51, "r²SCAN+rVV10": 0.5, "optB88-vdW": 0.52, "BEEF-vdW": 0.52}, "tilt_of_each_tail_degrees": [55, 53], "thickness_Å": 11.5, "gauche_bonds_within_the_cell's_tails": 0, "each_molecule's_bonds_to_the_face_Å": ["C–Si 1.88", "C–Si 1.87"], "packings_relaxed_with_the_potential": 80, "DFT's_other_packings_above_it_eV_per_molecule": [0.01, 0.06]}], "between_the_densities": {"molecules_per_nm²_with_the_lowest_energy_per_molecule": {"rev-vdW-DF2": 2.26, "r²SCAN+rVV10": 3.38, "optB88-vdW": 3.38, "BEEF-vdW": 2.26}, "one_density_is_within_0.05_eV_of_the_lowest_in_every_method": true, "energy_of_each_added_molecule_eV": {"from 2.26 to 3.38 per nm²": {"rev-vdW-DF2": -2.7, "r²SCAN+rVV10": -3.1, "optB88-vdW": -3.4, "BEEF-vdW": -2.7}}, "note": "An added molecule's energy is a small difference between two layers, which magnifies their errors several times."}, "structure_of_one_layer": {"molecules_per_nm²": 2.26, "cell_Å": [[-0.0, 10.872, 0.0], [-8.154, 2.718, 0.0], [0.0, 0.0, 48.0]], "atoms_Å": ["Si -0.00 -0.00 1.93 held", "H -0.81 10.07 1.01 held", "H -7.35 3.52 1.01 held", "Si -0.00 5.44 1.93 held", "H -0.80 4.63 1.00 held", "H -7.35 8.96 1.00 held", "Si -4.08 4.08 3.29 held", "Si -4.08 9.51 3.29 held", "Si -5.41 2.70 4.65", "Si -5.46 8.17 4.65", "Si -4.08 1.36 6.10", "Si -4.08 6.79 5.94", "Si -5.44 10.87 7.50", "Si -5.43 5.44 7.28", "Si -1.28 1.29 8.74", "Si -1.45 6.86 8.74", "Si -2.20 10.36 9.94", "H -2.55 10.75 11.35", "Si -3.22 5.95 10.03", "Si -5.44 5.44 1.93 held", "H -6.24 4.63 1.01 held", "H -4.63 6.24 1.01 held", "Si -5.44 10.87 1.93 held", "H -6.24 10.07 1.00 held", "H -4.63 11.68 1.00 held", "Si -1.36 6.79 3.29 held", "Si -1.36 1.36 3.29 held", "Si -2.70 5.41 4.65", "Si -2.74 10.90 4.65", "Si -1.36 4.08 6.10", "Si -1.36 9.51 5.93", "Si -2.73 2.73 7.52", "Si -2.72 8.16 7.25", "Si -6.73 6.73 8.77", "Si -6.87 12.30 8.75", "Si -7.65 4.91 9.98", "H -8.06 5.26 11.38", "Si -0.51 8.65 9.96", "H -0.13 8.30 11.38", "Si -2.72 8.15 1.93 held", "H -3.52 7.35 1.01 held", "H -1.91 8.96 1.01 held", "Si -2.72 2.72 1.93 held", "H -3.52 1.91 1.00 held", "H -1.91 3.52 1.00 held", "Si -6.79 12.23 3.29 held", "Si -6.79 6.79 3.29 held", "Si -8.13 10.85 4.65", "Si -0.02 2.74 4.65", "Si -6.80 9.51 6.10", "Si -6.78 4.08 5.94", "Si -0.01 5.44 7.50", "Si 0.01 0.00 7.25", "Si -4.01 9.44 8.75", "Si -4.16 4.15 8.80", "Si -4.94 7.65 9.99", "H -5.31 8.06 11.40", "Si -5.94 3.19 10.02", "C -2.65 5.68 11.80", "C -1.35 5.69 12.13", "C -0.78 5.66 13.52", "C 0.16 4.46 13.70", "C 1.07 4.63 14.90", "F 0.35 4.97 16.01", "F 1.99 5.64 14.67", "C 1.88 3.34 15.23", "F 0.99 2.38 15.65", "F 2.46 2.89 14.07", "C 3.01 3.49 16.31", "F 4.10 4.04 15.69", "F 2.59 4.34 17.29", "C 3.42 2.13 16.98", "F 2.49 1.81 17.92", "F 3.45 1.16 16.02", "C 4.84 2.19 17.66", "F 5.78 2.15 16.67", "F 4.95 3.37 18.34", "C 5.11 1.01 18.66", "F 4.51 1.31 19.86", "F 4.55 -0.13 18.17", "C 6.63 0.75 18.91", "F 7.15 0.15 17.80", "F 7.26 1.94 19.12", "C 6.95 -0.18 20.12", "F 6.69 0.44 21.29", "F 8.26 -0.50 20.09", "F 6.23 -1.32 20.06", "H -3.40 5.62 12.60", "H -0.59 5.75 11.33", "H -1.58 5.64 14.27", "H -0.21 6.60 13.67", "H -0.41 3.53 13.81", "H 0.81 4.34 12.81", "C -5.51 2.73 11.79", "C -5.45 1.47 12.27", "C -5.09 1.12 13.68", "C -3.77 0.33 13.73", "C -3.28 0.11 15.14", "F -4.26 -0.48 15.91", "F -2.96 1.32 15.73", "C -2.00 -0.79 15.22", "F -2.35 -2.07 14.89", "F -1.10 -0.35 14.28", "C -1.29 -0.78 16.62", "F -0.51 0.34 16.69", "F -2.23 -0.74 17.60", "C -0.36 -2.02 16.89", "F -1.15 -3.09 17.18", "F 0.35 -2.29 15.75", "C 0.65 -1.77 18.07", "F 1.72 -1.07 17.58", "F 0.04 -1.02 19.03", "C 1.17 -3.08 18.74", "F 0.17 -3.60 19.51", "F 1.47 -3.98 17.75", "C 2.45 -2.89 19.63", "F 3.53 -2.76 18.82", "F 2.31 -1.75 20.37", "C 2.72 -4.07 20.61", "F 1.82 -4.09 21.61", "F 3.96 -3.91 21.14", "F 2.68 -5.25 19.95", "H -5.30 3.55 12.49", "H -5.65 0.62 11.60", "H -5.89 0.50 14.13", "H -5.00 2.03 14.29", "H -3.88 -0.65 13.24", "H -2.98 0.88 13.19"]}, "run_times": ["rev-vdW-DF2 relaxation of a molecule in VASP, with the learned potential PET-MAD-S choosing the steps (34 atoms): 715 s on 32 vCPUs (AMD EPYC).", "single points of a molecule in VASP, in rev-vdW-DF2, optB88-vdW, BEEF-vdW (34 atoms): 3,075 s on 32 vCPUs (AMD EPYC).", "single points of a molecule in VASP, in r²SCAN+rVV10 (34 atoms): 609 s on 32 vCPUs (AMD EPYC).", "single points of a molecule in VASP, in rev-vdW-DF2, optB88-vdW (34 atoms): 1,267 s on 32 vCPUs (AMD EPYC).", "search over packings with the learned potential PET-MAD-S and D3, 2 runs (108 to 128 atoms): 916 to 1,134 s each on 32 vCPUs (AMD EPYC).", "rev-vdW-DF2 relaxation in VASP, with the learned potential PET-MAD-S choosing the steps, 9 runs (60 to 128 atoms): 384 to 2,854 s each on 32 vCPUs (AMD EPYC, Intel Xeon).", "rev-vdW-DF2 relaxation in VASP, with the learned potential PET-MAD-S choosing the steps, 2 runs (40 atoms): 704 to 716 s each on 16 vCPUs (AMD EPYC).", "single points in VASP, in rev-vdW-DF2, optB88-vdW, BEEF-vdW, 3 runs (60 to 128 atoms): 1,103 to 1,423 s each on 32 vCPUs (AMD EPYC).", "single points in VASP, in r²SCAN+rVV10, 4 runs (40 to 128 atoms): 527 to 1,600 s each on 32 vCPUs (AMD EPYC).", "single points in VASP, in rev-vdW-DF2, with spin, 2 runs (108 to 128 atoms): 348 to 925 s each on 32 vCPUs (AMD EPYC).", "single points in VASP, in rev-vdW-DF2, optB88-vdW, BEEF-vdW (40 atoms): 760 s on 16 vCPUs (AMD EPYC)."]}